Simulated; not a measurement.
{"property": "local vibrational modes of a defect", "host": "silicon", "formula": "Si", "defect": "N on a site of Si paired with an interstitial O", "symbol": "N_Si–O_i", "charge": "0", "space_group_of_the_host": "Fd-3m", "series": ["Local modes of an interstitial O paired with another defect, in silicon", "Local modes of N_Si–O_i in silicon, by charge", "Local modes of N_Si–O_i(0) across hosts"], "method": "Every value is calculated by DFT, and not measured, in the plane-wave PAW program VASP 6.6.1, and is in the meta-GGA r²SCAN unless it's under another method's name. The cell has 216 sites, on the lattice of r²SCAN in our DFT code, with one mean-value k-point, a cutoff of 500 eV and the PAW files N_GW_new, O_GW_new and Si. Each run began with a rough one in PBEsol. The form and spin that it starts from were the lowest at this charge in HSE06, in a search of many sites, shapes and spins in our DFT code, on an earlier build, in which this charge is stable for some Fermi levels. That leaves out states whose carrier spreads into the host's bands. Such a search misses a lower form in about 4% of cases. r²SCAN relaxed that start, and moved each light atom (O#1 and N#2) by ±0.02 Å along three axes. The other force constants began as the perfect supercell's in r²SCAN, with guessed springs for new bonds. Those that a local mode needs were then calculated, by further moves along it, until at least 95% of it lay along calculated moves. That analysis is by our own code. To compare methods, r²SCAN, the screened hybrid HSE06 and the GGAs PBEsol and RPBE were each set to relax the defect in a cell of 64 sites with one k-point, and to move it there along the highest of those modes, up to three (only the highest of a degenerate set), allowing for a small change in their shape. All keep that one lattice. Each method's own would change its values. There is no dispersion term, spin–orbit coupling, temperature or zero-point expansion of the lattice.", "lab_check": "For modes of heavier atoms, r²SCAN passed a check against 45 measured lines in semiconductors, with none in an oxide. It found no mode for one. Its harmonic values of the rest were 2.0% off on average and 9% at worst, and its changes between defects in one host were 8% off, with the right sign in 269 of the 270 that were over 3%. HSE06 was about 2% off, and PBEsol and RPBE 3 to 4% too low. Over both H and heavier atoms, 45 isotope shifts were 4.6% off. Most of the measured lines were read in abstracts, reviews and tables, and no mode in a gap of the host's bands was among them.", "known_error": "In four defects in silicon, a 2×2×2 k-mesh changed the local modes in this cell by at most 1.3%. But it changed the two of H beside Pt by 6% and 25%, and H beside Ag didn't converge on it, so a defect with a deep level and a soft bond can be much further off. Harder PAW files at 950 eV changed 115 defects' modes by 0.5% on average and 7% at most. Moving every atom changed three defects' by at most 0.2%. A mode near a band's edge can count as local in one cell and not in another, and one can be missed if it's weakly localised, above all in a gap, or if it lies mostly on a displaced neighbour. Under 1,000 cm⁻¹ HSE06's values, which come from its forces, are now and then rough. ", "definitions": "A local mode here lies outside the perfect crystal's phonon bands (over 1% above their top, or in a gap and 2.5% clear of them), and has at least 30% of its kinetic energy on the light atoms and their neighbours. The defect's other atoms may have modes of their own, which are given apart, and only where they were calculated and lie over 2% above the bands. The point group is that of the atoms within about 3 Å of the defect, to 0.05 Å. Modes that it makes degenerate are given as one, at their mean, since the cell's shape and its k-points can split them, and can lower the point group too. Wavenumbers are harmonic unless they're called anharmonic, and are for each element's commonest isotope. Whether a mode shows in infrared absorption or Raman scattering isn't calculated. A light atom's force constants and own wavenumbers are with every other atom held, along its three principal axes, and aren't lines of a spectrum. Its quartiles are those of the wavenumbers among which its kinetic energy along that axis is shared once all atoms move. Inside the host's bands these are rough, since they rest mostly on the perfect crystal's force constants, and are no sharp lines. A small v is a vacancy.", "structure_in_r²SCAN": {"shape": "One O lies between the sites, with 2 Si at 1.62 to 1.64 Å. One N lies 0.68 Å from a 4-fold site of Si, with 3 Si at 1.80 to 1.85 Å. Those two atoms are 2.66 Å apart. Of the host's other atoms, these have drawn apart: Si–Si from 2.36 to 3.16 Å.", "point_group": "C1", "atoms_Å": {"O#1": "0.000 0.000 0.000", "N#2": "-0.202 2.175 -1.525", "Si#3": "-1.148 0.876 -0.724", "Si#4": "0.474 -1.144 1.081", "Si#5": "-1.061 3.034 -2.869", "Si#6": "1.198 2.931 -0.573", "Si#7": "1.690 0.209 -3.201"}, "largest_force_left_eV/Å": 0.008}, "electrons_in_r²SCAN": {"net_spin_μB": 1, "moments_in_the_atoms'_spheres_μB": {"Si#7": 0.24}, "least_gap_within_one_spin_at_the_k_point_eV": 0.96, "energies_of_other_net_spins_above_it_unrelaxed_with_64_sites_and_one_k_point_eV": {"3 μB": 1.37}}, "top_of_the_host's_phonon_bands_in_r²SCAN": "519 cm⁻¹, from the force constants of a perfect cell of 216 sites.", "local_modes": [{"r²SCAN_wavenumber_cm⁻¹": 1078, "degeneracy": 1, "lies": "108% above the host's phonon bands", "motion": "O#1 moves to and fro between Si#3 and Si#4, lengthening one distance as it shortens the other: an asymmetric stretch.", "shares_of_its_kinetic_energy": {"O#1": 0.8, "Si#3": 0.12, "Si#4": 0.08}, "moves_for_a_longest_of_1": {"O#1": "0.54 -0.63 0.56", "N#2": "0.00 0.05 -0.04", "Si#3": "-0.21 0.16 -0.13", "Si#4": "-0.07 0.17 -0.16"}, "changes_of_bonds_with_those_moves": {"O#1–Si#3": 1.27, "O#1–Si#4": -1.2}, "direction_of_O#1's_move": "4° from a ⟨111⟩ direction", "isotopes_in_r²SCAN": [{"change": "¹⁸O in place of ¹⁶O at O#1", "wavenumber_cm⁻¹": 1029, "shift_cm⁻¹": -48.8}], "by_method_with_64_sites_and_one_k_point_cm⁻¹": {"r²SCAN": 1082, "HSE06": 1094, "PBEsol": 1040, "RPBE": 1037}, "methods'_range_as_%_of_their_mean": 5.4}, {"r²SCAN_wavenumber_cm⁻¹": 760, "degeneracy": 1, "lies": "46% above the host's phonon bands", "shares_of_its_kinetic_energy": {"N#2": 0.77, "Si#3": 0.12, "Si#5": 0.08}, "moves_for_a_longest_of_1": {"O#1": "0.10 0.05 -0.04", "N#2": "0.04 -0.69 0.72", "Si#3": "-0.01 0.22 -0.18", "Si#4": "0.03 -0.06 0.06", "Si#5": "-0.08 0.13 -0.17", "Si#6": "-0.01 0.04 -0.05"}, "changes_of_bonds_with_those_moves": {"O#1–Si#3": 0.23, "O#1–Si#4": 0.12, "N#2–Si#3": -1.03, "N#2–Si#5": 1.11, "N#2–Si#6": -0.14}, "direction_of_N#2's_move": "3° from a ⟨110⟩ direction", "isotopes_in_r²SCAN": [{"change": "¹⁵N in place of ¹⁴N at N#2", "wavenumber_cm⁻¹": 740, "shift_cm⁻¹": -19.4}], "by_method_with_64_sites_and_one_k_point_cm⁻¹": {"r²SCAN": 751, "HSE06": 763, "PBEsol": 734, "RPBE": 729}, "methods'_range_as_%_of_their_mean": 4.5}, {"r²SCAN_wavenumber_cm⁻¹": 678, "degeneracy": 1, "lies": "31% above the host's phonon bands", "shares_of_its_kinetic_energy": {"N#2": 0.74, "Si#3": 0.12, "Si#5": 0.06, "Si#6": 0.05}, "moves_for_a_longest_of_1": {"O#1": "-0.04 -0.04 0.02", "N#2": "-0.86 -0.39 -0.32", "Si#3": "0.22 0.18 -0.06", "Si#5": "0.15 -0.04 0.14", "Si#6": "0.14 0.09 0.09"}, "changes_of_bonds_with_those_moves": {"N#2–Si#3": -0.86, "N#2–Si#5": -0.65, "N#2–Si#6": 1.16}, "direction_of_N#2's_move": "25° from a ⟨111⟩ direction", "isotopes_in_r²SCAN": [{"change": "¹⁵N in place of ¹⁴N at N#2", "wavenumber_cm⁻¹": 661, "shift_cm⁻¹": -16.9}], "by_method_with_64_sites_and_one_k_point_cm⁻¹": {"r²SCAN": 669, "HSE06": 688, "PBEsol": 661, "RPBE": 646}, "methods'_range_as_%_of_their_mean": 6.3}, {"r²SCAN_wavenumber_cm⁻¹": 631, "degeneracy": 1, "lies": "21% above the host's phonon bands", "shares_of_its_kinetic_energy": {"Si#4": 0.41, "Si#3": 0.39, "O#1": 0.1, "N#2": 0.05, "Si#5": 0.03}, "moves_for_a_longest_of_1": {"O#1": "0.48 0.27 -0.35", "N#2": "-0.08 0.24 -0.43", "Si#3": "-0.77 0.48 -0.34", "Si#4": "0.25 -0.71 0.66", "Si#5": "0.07 -0.15 0.21", "Si#6": "0.03 0.03 0.03"}, "changes_of_bonds_with_those_moves": {"O#1–Si#3": 0.99, "O#1–Si#4": 1.28, "N#2–Si#3": 0.23, "N#2–Si#5": -0.73, "N#2–Si#6": 0.23}, "isotopes_in_r²SCAN": [{"change": "¹⁸O in place of ¹⁶O at O#1", "wavenumber_cm⁻¹": 627, "shift_cm⁻¹": -3.5}, {"change": "¹⁵N in place of ¹⁴N at N#2", "wavenumber_cm⁻¹": 630, "shift_cm⁻¹": -1.3}]}], "light_atoms_in_r²SCAN": [{"atom": "O#1", "neighbours_Å": {"Si#3": 1.616, "Si#4": 1.644}, "angle_between_them_°": 151, "principal_axes": [{"axis": "-0.54 0.63 -0.56", "force_constant_eV/Å²": 55.2, "own_wavenumber_cm⁻¹": 969, "quartiles_cm⁻¹": [1080, 1080, 1080]}, {"axis": "0.84 0.37 -0.39", "force_constant_eV/Å²": 5.5, "own_wavenumber_cm⁻¹": 306, "quartiles_cm⁻¹": [160, 240, 260]}, {"axis": "0.04 0.68 0.73", "force_constant_eV/Å²": 2.17, "own_wavenumber_cm⁻¹": 192, "quartiles_cm⁻¹": [90, 170, 240]}]}, {"atom": "N#2", "neighbours_Å": {"Si#3": 1.795, "Si#5": 1.812, "Si#6": 1.855}, "principal_axes": [{"axis": "0.06 -0.69 0.73", "force_constant_eV/Å²": 24.6, "own_wavenumber_cm⁻¹": 692, "quartiles_cm⁻¹": [760, 760, 760]}, {"axis": "0.85 0.41 0.32", "force_constant_eV/Å²": 18.9, "own_wavenumber_cm⁻¹": 605, "quartiles_cm⁻¹": [500, 680, 680]}, {"axis": "-0.52 0.60 0.61", "force_constant_eV/Å²": 5.5, "own_wavenumber_cm⁻¹": 327, "quartiles_cm⁻¹": [280, 310, 360]}]}], "bonds_by_method_with_64_sites_and_one_k_point_Å": {"mean from O#1 to Si#3 and Si#4": {"r²SCAN": 1.629, "HSE06": 1.626, "PBEsol": 1.642, "RPBE": 1.646}, "mean from N#2 to Si#3, Si#5 and Si#6": {"r²SCAN": 1.824, "HSE06": 1.82, "PBEsol": 1.827, "RPBE": 1.837}}, "host_crystal": {"primitive_cell_Å": ["0.0000 2.7221 -2.7221", "-2.7221 -2.7221 0.0000", "0.0000 2.7221 2.7221"], "supercell_matrices": {"216 sites": [[-3, -6, -3], [-3, 0, 3], [-3, 0, -3]], "64 sites": [[-2, -4, -2], [-2, 0, 2], [-2, 0, -2]]}}, "run_times": ["r²SCAN relaxation, force constants and local modes, in VASP, in the main cell (217 atoms): 9,580 s on 32 vCPUs (AMD EPYC).", "r²SCAN relaxation and displacements, in VASP, in the small cell (65 atoms): 939 s on 16 vCPUs (AMD EPYC).", "HSE06 relaxation and displacements, in VASP, in the small cell (65 atoms): 1,355 s on 32 vCPUs (AMD EPYC).", "PBEsol relaxation and displacements, in VASP, in the small cell (65 atoms): 273 s on 16 vCPUs (AMD EPYC).", "RPBE relaxation and displacements, in VASP, in the small cell (65 atoms): 387 s on 16 vCPUs (AMD EPYC).", "r²SCAN single point at another spin, in VASP, in the small cell (65 atoms): 68 s on 16 vCPUs (AMD EPYC)."]}